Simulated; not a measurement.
{"series": "On fluorinated monoclinic HfO₂(-111), with 18.3 F per nm², one Hf atom takes one N₂H₄ after another", "what_changes": "their number", "about": "These values are gathered from the members' own records, and the series may have further members that aren't given here. A pair of members is compared in the methods that have both. The methods disagree on it if two put it in opposite orders, each by more than any stated margin, and it's otherwise too close to tell if one is within that margin. Signs are counted likewise. A percentage is null where the mean size is within the margin. Agreement between methods doesn't show that they're right.", "quantities": [{"quantity": "the energy to take up the last ligand, in eV", "methods_and_checks": ["A model of a step in thermal atomic layer etching. Materials and reagents are varied systematically, so this pair needn't be a known or workable etch. Each value is the energy of its equation's right side less the left, so a large positive one is a very unfavourable step. What isn't in square brackets is a gas. Each gas is the one written molecule, though some would condense or form dimers, as those of Al and Ga do strongly. Plane-wave PAW DFT, with no zero-point terms. Learned potentials proposed the structures, r²SCAN+rVV10 converged them, and any other method is a single point on those. RPBE has no dispersion term, so can put a state that dispersion binds, as it does a large adsorbed molecule, far too high. This sort of step hasn't been checked against measurements on surfaces. With two or more ligands on the atom, one search alone can miss a far lower form. "], "members": [{"member": "1", "note": "[surface] + N₂H₄ → [Hf with 1 N₂H₄]. It starts from a rebuilt surface, 1.19 eV below the prepared one in r²SCAN+rVV10, in which the Hf atom has already come out onto the surface, 6.3 Å from its site, and has 6 F as neighbours. An O and an F have also traded sites 8 Å from that atom, which gives 0.2 eV of that gain. With 1 N₂H₄, 1 of the surface's own O has changed site. That state's energy includes this, on which the methods can differ much. With 1 N₂H₄, the Hf atom has moved 6.4 Å from its place in the rebuilt surface. The whole face can rebuild to a lower form. Its own record lists a doubt.", "r²SCAN+rVV10": -2.08, "HSE06-D3(BJ)": -1.71, "rev-vdW-DF2": -1.52, "RPBE": 0.19, "ωB97M-V": -2.05}, {"member": "2", "note": "[Hf with 1 N₂H₄] + N₂H₄ → [Hf with 2 N₂H₄]. It starts from a rebuilt surface, 1.19 eV below the prepared one in r²SCAN+rVV10, in which the Hf atom has already come out onto the surface, 6.3 Å from its site, and has 6 F as neighbours. An O and an F have also traded sites 8 Å from that atom, which gives 0.2 eV of that gain. With 1 N₂H₄, 1 of the surface's own O has changed site. That state's energy includes this, on which the methods can differ much. With 1 N₂H₄, the Hf atom has moved 6.4 Å from its place in the rebuilt surface. With 2 N₂H₄, 1 of the surface's own O has changed site. That state's energy includes this, on which the methods can differ much. With 2 N₂H₄, the Hf atom has moved 6.4 Å from its place in the rebuilt surface. The whole face can rebuild to a lower form. Its own record lists a doubt.", "r²SCAN+rVV10": -1.49, "HSE06-D3(BJ)": -1.44, "rev-vdW-DF2": -1.38, "RPBE": -0.87, "ωB97M-V": -1.47}], "agreement": {"margin": 0.03, "all methods but RPBE": {"on_each_member's_sign": {"agree": 2, "disagree": 0}, "on_each_pair's_order": {"agree": 1, "disagree": 0}}, "all methods": {"on_each_member's_sign": {"agree": 1, "disagree": 1}, "on_each_pair's_order": {"agree": 0, "disagree": 1}}, "HSE06-D3(BJ) against r²SCAN+rVV10": {"on_each_member's_sign": {"agree": 2, "disagree": 0}, "on_each_pair's_order": {"agree": 1, "disagree": 0}, "mean_difference": 0.21, "mean_absolute_difference_as_percent_of_the_mean_size": 11.8, "mean_absolute_difference_in_changes_between_members_as_percent_of_their_mean_size": 54.2}, "rev-vdW-DF2 against r²SCAN+rVV10": {"on_each_member's_sign": {"agree": 2, "disagree": 0}, "on_each_pair's_order": {"agree": 1, "disagree": 0}, "mean_difference": 0.335, "mean_absolute_difference_as_percent_of_the_mean_size": 18.8, "mean_absolute_difference_in_changes_between_members_as_percent_of_their_mean_size": 76.3}, "ωB97M-V against r²SCAN+rVV10": {"on_each_member's_sign": {"agree": 2, "disagree": 0}, "on_each_pair's_order": {"agree": 1, "disagree": 0}, "mean_difference": 0.025, "mean_absolute_difference_as_percent_of_the_mean_size": 1.4, "mean_absolute_difference_in_changes_between_members_as_percent_of_their_mean_size": 1.7}, "RPBE against r²SCAN+rVV10": {"on_each_member's_sign": {"agree": 1, "disagree": 1}, "on_each_pair's_order": {"agree": 0, "disagree": 1}, "mean_difference": 1.45, "mean_absolute_difference_as_percent_of_the_mean_size": 81.0, "mean_absolute_difference_in_changes_between_members_as_percent_of_their_mean_size": 279.7}}}, {"quantity": "the energy for the atom to leave with its ligands, in eV", "methods_and_checks": ["A model of a step in thermal atomic layer etching. Materials and reagents are varied systematically, so this pair needn't be a known or workable etch. Each value is the energy of its equation's right side less the left, so a large positive one is a very unfavourable step. What isn't in square brackets is a gas. Each gas is the one written molecule, though some would condense or form dimers, as those of Al and Ga do strongly. Plane-wave PAW DFT, with no zero-point terms. Learned potentials proposed the structures, r²SCAN+rVV10 converged them, and any other method is a single point on those. RPBE has no dispersion term, so can put a state that dispersion binds, as it does a large adsorbed molecule, far too high. This sort of step hasn't been checked against measurements on surfaces. With two or more ligands on the atom, one search alone can miss a far lower form. "], "members": [{"member": "1", "note": "[Hf with 1 N₂H₄] → [vacancy] + HfF₄(N₂H₄). It starts from a rebuilt surface, 1.19 eV below the prepared one in r²SCAN+rVV10, in which the Hf atom has already come out onto the surface, 6.3 Å from its site, and has 6 F as neighbours. An O and an F have also traded sites 8 Å from that atom, which gives 0.2 eV of that gain. With 1 N₂H₄, 1 of the surface's own O has changed site. That state's energy includes this, on which the methods can differ much. With 1 N₂H₄, the Hf atom has moved 6.4 Å from its place in the rebuilt surface. The whole face can rebuild to a lower form. Its own record lists a doubt.", "r²SCAN+rVV10": 3.7, "HSE06-D3(BJ)": 3.26, "rev-vdW-DF2": 2.71, "RPBE": 0.16, "ωB97M-V": 3.8}, {"member": "2", "note": "[Hf with 2 N₂H₄] → [vacancy] + HfF₄(N₂H₄)₂. It starts from a rebuilt surface, 1.19 eV below the prepared one in r²SCAN+rVV10, in which the Hf atom has already come out onto the surface, 6.3 Å from its site, and has 6 F as neighbours. An O and an F have also traded sites 8 Å from that atom, which gives 0.2 eV of that gain. With 2 N₂H₄, 1 of the surface's own O has changed site. That state's energy includes this, on which the methods can differ much. With 2 N₂H₄, the Hf atom has moved 6.4 Å from its place in the rebuilt surface. The whole face can rebuild to a lower form. Its own record lists a doubt.", "r²SCAN+rVV10": 3.98, "HSE06-D3(BJ)": 3.59, "rev-vdW-DF2": 3.02, "RPBE": 0.39, "ωB97M-V": 4.07}], "agreement": {"margin": 0.03, "all methods but RPBE": {"on_each_member's_sign": {"agree": 2, "disagree": 0}, "on_each_pair's_order": {"agree": 1, "disagree": 0}}, "all methods": {"on_each_member's_sign": {"agree": 2, "disagree": 0}, "on_each_pair's_order": {"agree": 1, "disagree": 0}}, "HSE06-D3(BJ) against r²SCAN+rVV10": {"on_each_member's_sign": {"agree": 2, "disagree": 0}, "on_each_pair's_order": {"agree": 1, "disagree": 0}, "mean_difference": -0.415, "mean_absolute_difference_as_percent_of_the_mean_size": 10.8, "mean_absolute_difference_in_changes_between_members_as_percent_of_their_mean_size": 17.9}, "rev-vdW-DF2 against r²SCAN+rVV10": {"on_each_member's_sign": {"agree": 2, "disagree": 0}, "on_each_pair's_order": {"agree": 1, "disagree": 0}, "mean_difference": -0.975, "mean_absolute_difference_as_percent_of_the_mean_size": 25.4, "mean_absolute_difference_in_changes_between_members_as_percent_of_their_mean_size": 10.7}, "ωB97M-V against r²SCAN+rVV10": {"on_each_member's_sign": {"agree": 2, "disagree": 0}, "on_each_pair's_order": {"agree": 1, "disagree": 0}, "mean_difference": 0.095, "mean_absolute_difference_as_percent_of_the_mean_size": 2.5, "mean_absolute_difference_in_changes_between_members_as_percent_of_their_mean_size": 3.6}, "RPBE against r²SCAN+rVV10": {"on_each_member's_sign": {"agree": 2, "disagree": 0}, "on_each_pair's_order": {"agree": 1, "disagree": 0}, "mean_difference": -3.56, "mean_absolute_difference_as_percent_of_the_mean_size": 92.8, "mean_absolute_difference_in_changes_between_members_as_percent_of_their_mean_size": 17.9}}}, {"quantity": "the energy of the whole removal from this site, in eV", "methods_and_checks": ["A model of a step in thermal atomic layer etching. Materials and reagents are varied systematically, so this pair needn't be a known or workable etch. Each value is the energy of its equation's right side less the left, so a large positive one is a very unfavourable step. What isn't in square brackets is a gas. Each gas is the one written molecule, though some would condense or form dimers, as those of Al and Ga do strongly. Plane-wave PAW DFT, with no zero-point terms. Learned potentials proposed the structures, r²SCAN+rVV10 converged them, and any other method is a single point on those. RPBE has no dispersion term, so can put a state that dispersion binds, as it does a large adsorbed molecule, far too high. This sort of step hasn't been checked against measurements on surfaces. With two or more ligands on the atom, one search alone can miss a far lower form. "], "members": [{"member": "1", "note": "[surface] + N₂H₄ → [vacancy] + HfF₄(N₂H₄). It starts from a rebuilt surface, 1.19 eV below the prepared one in r²SCAN+rVV10, in which the Hf atom has already come out onto the surface, 6.3 Å from its site, and has 6 F as neighbours. An O and an F have also traded sites 8 Å from that atom, which gives 0.2 eV of that gain. The whole face can rebuild to a lower form. Its own record lists a doubt.", "r²SCAN+rVV10": 1.61, "HSE06-D3(BJ)": 1.55, "rev-vdW-DF2": 1.19, "RPBE": 0.35, "ωB97M-V": 1.76}, {"member": "2", "note": "[surface] + 2 N₂H₄ → [vacancy] + HfF₄(N₂H₄)₂. It starts from a rebuilt surface, 1.19 eV below the prepared one in r²SCAN+rVV10, in which the Hf atom has already come out onto the surface, 6.3 Å from its site, and has 6 F as neighbours. An O and an F have also traded sites 8 Å from that atom, which gives 0.2 eV of that gain. The whole face can rebuild to a lower form. Its own record lists a doubt.", "r²SCAN+rVV10": 0.41, "HSE06-D3(BJ)": 0.43, "rev-vdW-DF2": 0.12, "RPBE": -0.3, "ωB97M-V": 0.56}], "agreement": {"margin": 0.03, "all methods but RPBE": {"on_each_member's_sign": {"agree": 2, "disagree": 0}, "on_each_pair's_order": {"agree": 1, "disagree": 0}}, "all methods": {"on_each_member's_sign": {"agree": 1, "disagree": 1}, "on_each_pair's_order": {"agree": 1, "disagree": 0}}, "HSE06-D3(BJ) against r²SCAN+rVV10": {"on_each_member's_sign": {"agree": 2, "disagree": 0}, "on_each_pair's_order": {"agree": 1, "disagree": 0}, "mean_difference": -0.02, "mean_absolute_difference_as_percent_of_the_mean_size": 4.0, "mean_absolute_difference_in_changes_between_members_as_percent_of_their_mean_size": 6.7}, "rev-vdW-DF2 against r²SCAN+rVV10": {"on_each_member's_sign": {"agree": 2, "disagree": 0}, "on_each_pair's_order": {"agree": 1, "disagree": 0}, "mean_difference": -0.355, "mean_absolute_difference_as_percent_of_the_mean_size": 35.1, "mean_absolute_difference_in_changes_between_members_as_percent_of_their_mean_size": 10.8}, "ωB97M-V against r²SCAN+rVV10": {"on_each_member's_sign": {"agree": 2, "disagree": 0}, "on_each_pair's_order": {"agree": 1, "disagree": 0}, "mean_difference": 0.15, "mean_absolute_difference_as_percent_of_the_mean_size": 14.9, "mean_absolute_difference_in_changes_between_members_as_percent_of_their_mean_size": 0.0}, "RPBE against r²SCAN+rVV10": {"on_each_member's_sign": {"agree": 1, "disagree": 1}, "on_each_pair's_order": {"agree": 1, "disagree": 0}, "mean_difference": -0.985, "mean_absolute_difference_as_percent_of_the_mean_size": 97.5, "mean_absolute_difference_in_changes_between_members_as_percent_of_their_mean_size": 45.8}}}]}